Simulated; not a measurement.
{"formula": "LaScP", "space_group": "I4/mmm", "property": "phonon-limited electrical resistivity", "method": {"name": "An attempt at harmonic phonons and their coupling to the electrons by linear response in r²SCAN, without spin–orbit coupling, and then at the Boltzmann equation, whose result our own script scales to the converged plasma energy", "program": "dft", "known_error": "In our tests it gave 0.35 to 1.6 times the measured resistivities of 37 compounds, and typically 0.85 times."}, "caution": "Some of these results are doubtful; see the notes after them.", "values": {"resistivity_300K_microohm_cm": null}, "structure": {"cell": {"a": 4.212, "c": 16.071}, "sites": [["La", "4e", 0, 0, 0.1765], ["Sc", "4c", 0, 0.5, 0], ["P", "4e", 0, 0, 0.3845]], "relaxed_in": "r²SCAN", "starting_structure": "a guess, made by putting other elements into another crystal's structure, and relaxing or resizing it with learned potentials"}, "ground_state": {"method": "r²SCAN", "program": "dft", "energy_above_hull_meV_per_atom": 39, "magnetic_order": "antiferromagnetic", "kind_of_order_is_decided_in_this_method": false}, "notes_on_the_results": {"notes": ["No value is given. The ground state has moments, which a run in PBEsol didn't keep, and this calculation is of the crystal without them.", "The run's numbers follow all the same. They may be far off.", "The DFT code relaxed the crystal again in r²SCAN, where its volume is 0.3% smaller and its cell's proportions change by 2%. Linear response gave its harmonic phonons and their coupling to the electrons, on a mesh that stands for a supercell 12 Å wide. The electrons' smearing of 0.4 eV, with which the phonons were calculated, can hide a weak charge-density wave. For the sums over the Fermi surface, the phonons and their coupling were interpolated onto a much denser mesh.", "By the Boltzmann equation, phonons give a perfect crystal 113 μΩ cm at 300 K, as the inverse of its mean conductivity. It is 98.3 in the plane of a and b, and 163 along c.", "Carriers, in r²SCAN: a plasma energy of 2.74 eV, 1.54 states per eV per atom at the Fermi level, and a root mean square speed of 0.21 × 10⁶ m/s. The plasma energy is a root mean square over directions. It is 2.91 in the plane of a and b, and 2.34 along c. The density of states is averaged over much less than 0.1 eV, and a mean over that range differs from it.", "Scattering: λ = 0.77, and λ_tr = 0.86 with each collision counted by how much it turns the current. Half of λ_tr comes from phonons under 15.4 meV. The lifetime, by Drude's formula, is 5.76 fs.", "In μΩ cm, the resistivity is 1207 λ_tr over the square of the plasma energy in eV, times 0.96 for how fully 300 K excites the phonons, and times 0.85 for the rest: the current favours the states that scatter least, and the bands change within kT of the Fermi level. With only the temperature and the phonons' excitation changed, as in Ziman's formula, it rises by 0.361% per K at 300 K, and falls to 18.3 μΩ cm at 77 K, where that formula errs high. Half of the resistivity at 77 K comes from phonons under 12.3 meV.", "The mean free path, weighted by the current, is 1.70 nm. That is so short that a real crystal's resistivity would begin to saturate, below this value. A square wire 8 nm wide along a, the best of three directions at right angles, would have 113 μΩ cm, if its walls scatter every electron diffusely. Wires in other directions may differ: in our two tests on cubic metals, they gave up to 7% more in NiAl, and about twice as much in ReO₃.", "By Drude's formula, the resistivity is scaled from the plasma energy on the Fermi surface's mesh to the converged one. The mean free path isn't scaled, and its change with the mesh isn't given. With an eighth of the points on the mesh for the Fermi surface, the resistivity comes out within 1%, and the wire's differs by 1%. The full mesh's density of states is within 3% of the converged one. The phonons' own mesh wasn't refined. The phonons were calculated directly at none of the wavevectors that would double the primitive cell, so an instability there could be missed.", "The Fermi level lies on a narrow peak, where the density of states is 34% above its mean over about 0.2 eV either way. The smeared phonons don't feel that peak, and scattering would wash it out, so λ may be too high. Spin fluctuations are left out, and if they are strong here they would add to the resistivity.", "The remaining notes are on the crystal's structure and ground state.", "The magnetic order is undecided, since the lowest states are too close to rank with confidence. DFT often gives a metal weak moments that the real one lacks, so this one's may not be real.", "In its magnetic order, a distortion strains the crystal by up to 0.4% and shifts atoms by up to 0.02 Å, which is averaged out in the structure that is given."]}, "run_times": {"this_property": ["r²SCAN single point, 2 runs (6 atoms): 6 s (64 k-points) and 18 s (800 k-points) on 4 vCPUs (Intel Xeon).", "r²SCAN relaxation (6 atoms, 243 k-points, 5 steps): 12 s on 4 vCPUs (Intel Xeon).", "r²SCAN DFPT electron–phonon coupling with its ground state, Boltzmann resistivity and Eliashberg equations (6 atoms, 243 k-points, 9-point q-mesh, 4,608-point fine k- and q-mesh): 29 min on 16 vCPUs (Intel Xeon).", "Together these used 7.7 vCPU-hours."]}}